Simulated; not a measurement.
{"material": "I4/mmm Ba₄Sb₂O(001) on Pnma LaBO₃(101)", "family": "junctions of semiconductors and insulators", "design": {"substrate": "LaBO3", "film": "Ba4Sb2O", "fit": 1}, "method": "One abrupt interface between two stoichiometric slabs in vacuum, at 0 K, with the film strained to the substrate. Indices are on the axes of each space group's standard setting. Each crystal was relaxed beforehand in r²SCAN+rVV10 in VASP. The learned potential PET-MAD ranked its faces and endings, and with D3 chose the arrangement, and but for magnetic metals and some other magnets set the film's thinning and inner displacements and each slab's far face, which DFT holds as they are. r²SCAN+rVV10 in our DFT code (PAW, 480 eV, dipole correction) relaxed up to 6 Å on each side of the interface, and the same atoms of each slab alone, for up to three pairs of endings. The values are those of the pair with the highest work of separation less the cost of its two cuts, which is the potential's less what the bare slabs gain in DFT. Band edges are those of the unstrained bulk crystals in HSE06, plus any spin–orbit shift from r²SCAN in VASP, lined up by the atoms' potentials in each slab's middle, and followed to the interface along any field there.", "check_against_measurements": {"summary": "The valence offsets were compared with published measurements on 103 pairs, whatever face was measured, and the conduction offsets on 40, many of them derived from measured gaps. They were 0.91 and 0.93 eV off (root mean square). Half of the valence offsets were within 0.38 eV, but 19 missed by over 1 eV, and the worst by 3.9 eV. Sorted afterwards, those with a face that is said to be made neutral by a partly filled plane, or with a warning of a field, did no better than predicting no change, and those with a gap of over 6 eV were about 1.2 eV off. The work and the dipole are unchecked. About a fifth of the library was added after this comparison: most of its magnets, ordered alloys and semimetals, every crystal of over 24 atoms, and those with Pr, Nd or a noble gas.", "properties": {"valence offset": {"bar": "missed, with a mean error in a change of 0.92 eV, against a bar of 0.35 and 1.76 for predicting no change", "least_change_taken_as_resolved": "0.95 eV"}, "conduction offset": {"bar": "missed, with a mean error in a change of 0.70 eV, against a bar of 0.35 and 1.42 for predicting no change", "least_change_taken_as_resolved": "0.95 eV"}}}, "known_limit": "Our DFT code often warns that a k-mesh, which is shifted off Γ, lacks the crystal's symmetry. For 107 bulk crystals with that warning, the HSE06 gaps were within 0.1 eV of VASP's. Its effect on the slabs is untested.", "warnings": ["Nothing tests how far the two crystals would react in time, or whether this interface could be grown. Other faces, endings or oxygen contents can give very different values."], "substrate": {"formula": "LaBO3", "space_group": "Pnma", "lattice_lengths_A": [5.806, 5.108, 8.235], "face": "(101)", "cells_in_the_ending": 1, "outer_planes_before_relaxing": "O₂, LaB at 0.4 Å, LaO₂ at 0.9 Å, BO at 1.2 Å", "on_the_relaxed_bare_face": "each element's outermost atom lies at a depth of 0.0 Å for O, 0.3 Å for B and 0.5 Å for La", "hse06_gap_eV": 6.73, "r2scan_rvv10_gap_without_spin_orbit_coupling_eV": 5.33, "spin_orbit_coupling_included": true, "bare_ionisation_energy_eV": 6.78, "bare_electron_affinity_eV": 0.05}, "film": {"formula": "Ba4Sb2O", "space_group": "I4/mmm", "lattice_lengths_A": [5.251, 5.251, 18.231], "face": "(001)", "cells_in_the_ending": 1, "outer_planes_before_relaxing": "Ba, Sb at 0.6 Å", "on_the_relaxed_bare_face": "each element's outermost atom lies at a depth of 0.0 Å for Ba, 0.6 Å for Sb and 2.6 Å for O", "note": "The lattice lengths are the unstrained crystal's, and the bare levels the strained film's.", "hse06_gap_eV": 0.96, "r2scan_rvv10_gap_without_spin_orbit_coupling_eV": 0.91, "spin_orbit_coupling_included": true, "bare_ionisation_energy_eV": 3.21, "bare_electron_affinity_eV": 2.25}, "fit": "2 cells of Ba₄Sb₂O(001) on 1 of LaBO₃(101), with [010] along [010], in 51.5 Å² and 122 atoms; the film is strained by −2.7% and −4.1% in the plane and +2.4% along its normal", "values": {"valence_offset_eV": 4.22, "conduction_offset_eV": -1.55, "work_of_separation_J_per_m2": 1.18, "shortest_distance_across_A": 2.66, "interface_dipole_eV": 0.64, "alignment": "straddling (type I), with the lower conduction edge in Ba₄Sb₂O and the higher valence edge in Ba₄Sb₂O"}, "standard_errors": {}, "definitions": {"valence_offset_eV": "The film's valence edge less the substrate's.", "conduction_offset_eV": "The film's conduction edge less the substrate's.", "work_of_separation_J_per_m2": "The energy to part the interface into two relaxed slabs, with the film still strained.", "shortest_distance_across_A": "The shortest distance between an atom of the substrate and one of the film.", "interface_dipole_eV": "How far joining raises the film's levels against the substrate's, from where a common vacuum level puts them."}, "search": ["the learned potential PET-MAD, with D3's dispersion, relaxed 32 placings, and has a work of separation of 1.24 J/m² for this one", "LaBO₃ ends, before relaxing and in one cell of its face, in O₂, LaB at 0.4 Å, LaO₂ at 0.9 Å, BO at 1.2 Å", "Ba₄Sb₂O ends, before relaxing and in one cell of its face, in Ba, Sb at 0.6 Å"], "other_endings": [], "bonding": "shortest distance across 2.66 Å (Ba–O, the film's atom first); contacts within 1.17 times their covalent radii and 0.7 Å of both atoms' shortest: Ba–O 7.8 per nm² at 2.66–2.74 Å, Ba–B 1.9 per nm² at 2.97 Å, Sb–La 3.9 per nm² at 3.23–3.71 Å", "structure": {"cell_A": [[5.108, 0.0, 0.0], [0.0, 10.076, 0.0], [0.0, 0.0, 60.48]], "symbols": "O O La B O O La O B O O B O La O O B La O O O O La B O O La O B O O B O La O O B La O O O O La B O O La O B O O B O La O O B La O O O O La B O O La O B O O B O La O O B La O O Ba Sb Ba Ba O Sb Ba Ba Sb Ba Ba O Sb Ba Ba Sb Ba Ba O Sb Ba Ba Sb Ba Ba O Sb Ba Ba Sb Ba Ba O Sb Ba Ba Sb Ba Ba O Sb Ba", "substrate_atoms": 80, "positions_from_the_learned_potential_A": [[5.05, 9.9, 7.65], [2.61, 9.91, 7.65], [1.27, 1.94, 8.12], [3.83, 0.33, 7.99], [0.1, 4.09, 8.46], [2.45, 4.07, 8.48], [1.28, 8.26, 8.77], [3.84, 1.51, 8.75], [1.27, 4.73, 8.71], [3.83, 7.54, 9.32], [1.28, 5.94, 9.39], [3.83, 8.57, 10.22], [1.28, 1.77, 10.41], [3.83, 5.21, 10.14], [5.02, 9.14, 10.63], [2.65, 9.14, 10.63], [1.28, 2.99, 11.08], [3.83, 1.37, 11.17], [0.09, 3.54, 11.47], [2.46, 3.53, 11.48], [5.02, 6.49, 12.3], [2.64, 6.49, 12.3], [1.28, 8.62, 12.66], [3.83, 7.04, 12.73], [0.09, 0.85, 13.14], [2.46, 0.85, 13.14], [1.28, 4.75, 13.44], [3.83, 8.2, 13.45], [1.28, 1.44, 13.53], [3.83, 4.14, 14.14], [1.28, 2.51, 14.38], [3.83, 5.21, 14.99], [1.28, 8.52, 15.07], [3.83, 1.9, 15.08], [5.02, 5.8, 15.38], [2.64, 5.8, 15.38], [1.28, 9.69, 15.79], [3.83, 8.07, 15.88], [0.09, 0.17, 16.21], [2.46, 0.17, 16.21], [5.02, 3.14, 17.05], [2.64, 3.14, 17.05], [1.28, 5.31, 17.39], [3.83, 3.69, 17.47], [0.09, 7.59, 17.89], [2.46, 7.59, 17.89], [1.28, 1.41, 18.19], [3.83, 4.86, 18.19], [1.28, 8.17, 18.27], [3.83, 0.8, 18.88], [1.28, 9.24, 19.13], [3.83, 1.87, 19.74], [1.28, 5.18, 19.82], [3.83, 8.63, 19.82], [5.02, 2.45, 20.12], [2.64, 2.45, 20.12], [1.28, 6.34, 20.55], [3.83, 4.75, 20.62], [0.09, 6.89, 20.98], [2.46, 6.89, 20.99], [5.02, 9.84, 21.81], [2.65, 9.84, 21.81], [1.28, 1.96, 22.07], [3.83, 0.34, 22.19], [0.09, 4.29, 22.67], [2.46, 4.27, 22.68], [1.28, 8.13, 22.99], [3.84, 1.55, 22.84], [1.28, 4.84, 23.1], [3.83, 7.43, 23.74], [1.28, 5.85, 24.02], [3.83, 8.52, 24.57], [1.28, 1.63, 24.51], [3.83, 5.19, 24.6], [5.02, 9.12, 24.92], [2.65, 9.13, 24.92], [1.28, 2.85, 25.15], [3.83, 1.31, 25.23], [0.09, 3.39, 25.53], [2.47, 3.39, 25.54], [1.28, 8.75, 52.83], [3.83, 1.19, 52.22], [3.83, 3.71, 49.75], [1.28, 1.19, 49.72], [1.28, 3.71, 50.18], [3.83, 1.19, 47.02], [1.28, 3.71, 46.4], [3.83, 1.19, 43.49], [1.28, 8.75, 42.86], [1.28, 1.19, 40.28], [3.83, 3.71, 40.28], [3.83, 1.19, 40.28], [1.28, 3.71, 37.69], [3.83, 1.19, 37.07], [1.28, 8.75, 34.16], [3.83, 1.19, 33.53], [3.83, 3.71, 31.03], [1.28, 1.14, 30.94], [1.28, 3.74, 30.78], [3.83, 1.13, 28.47], [1.28, 3.81, 27.95], [1.28, 3.71, 52.83], [3.83, 6.23, 52.22], [3.83, 8.75, 49.75], [1.28, 6.23, 49.72], [1.28, 8.75, 50.18], [3.83, 6.23, 47.02], [1.28, 8.75, 46.4], [3.83, 6.23, 43.49], [1.28, 3.71, 42.86], [1.28, 6.23, 40.28], [3.83, 8.75, 40.28], [3.83, 6.23, 40.28], [1.28, 8.75, 37.69], [3.83, 6.23, 37.07], [1.28, 3.71, 34.16], [3.83, 6.23, 33.53], [3.83, 8.72, 30.98], [1.28, 6.29, 30.88], [1.28, 8.75, 31.48], [3.83, 6.29, 28.23], [1.28, 8.71, 27.14]], "relaxed_positions_A": [[5.05, 9.9, 7.65], [2.61, 9.91, 7.65], [1.27, 1.94, 8.12], [3.83, 0.33, 7.99], [0.1, 4.09, 8.46], [2.45, 4.07, 8.48], [1.28, 8.26, 8.77], [3.84, 1.51, 8.75], [1.27, 4.73, 8.71], [3.83, 7.54, 9.32], [1.28, 5.94, 9.39], [3.83, 8.57, 10.22], [1.28, 1.77, 10.41], [3.83, 5.21, 10.14], [5.02, 9.14, 10.63], [2.65, 9.14, 10.63], [1.28, 2.99, 11.08], [3.83, 1.37, 11.17], [0.09, 3.54, 11.47], [2.46, 3.53, 11.48], [5.02, 6.49, 12.3], [2.64, 6.49, 12.3], [1.28, 8.62, 12.66], [3.83, 7.04, 12.73], [0.09, 0.85, 13.14], [2.46, 0.85, 13.14], [1.28, 4.75, 13.44], [3.83, 8.2, 13.45], [1.28, 1.44, 13.53], [3.83, 4.14, 14.14], [1.28, 2.51, 14.38], [3.83, 5.21, 14.99], [1.28, 8.52, 15.07], [3.83, 1.9, 15.08], [5.02, 5.8, 15.38], [2.64, 5.8, 15.38], [1.28, 9.69, 15.79], [3.83, 8.07, 15.88], [0.09, 0.17, 16.21], [2.46, 0.17, 16.21], [5.02, 3.14, 17.05], [2.64, 3.14, 17.05], [1.28, 5.31, 17.39], [3.83, 3.69, 17.47], [0.09, 7.59, 17.89], [2.46, 7.59, 17.89], [1.28, 1.41, 18.19], [3.83, 4.86, 18.19], [1.28, 8.17, 18.27], [3.83, 0.8, 18.88], [1.28, 9.24, 19.13], [3.83, 1.87, 19.74], [1.28, 5.18, 19.82], [3.83, 8.63, 19.82], [5.02, 2.45, 20.12], [2.64, 2.45, 20.12], [1.28, 6.34, 20.55], [3.83, 4.75, 20.64], [0.09, 6.89, 20.97], [2.46, 6.89, 20.98], [5.02, 9.84, 21.81], [2.64, 9.84, 21.81], [1.28, 1.96, 22.09], [3.83, 0.33, 22.19], [0.09, 4.27, 22.67], [2.46, 4.26, 22.67], [1.28, 8.12, 23.02], [3.83, 1.54, 22.83], [1.28, 4.83, 23.09], [3.83, 7.42, 23.73], [1.28, 5.85, 24.01], [3.83, 8.51, 24.58], [1.28, 1.62, 24.51], [3.83, 5.18, 24.63], [5.02, 9.11, 24.92], [2.65, 9.11, 24.92], [1.28, 2.84, 25.17], [3.83, 1.3, 25.24], [0.08, 3.39, 25.54], [2.47, 3.39, 25.55], [1.28, 8.73, 52.82], [3.83, 1.17, 52.21], [3.83, 3.69, 49.74], [1.28, 1.17, 49.71], [1.28, 3.69, 50.17], [3.83, 1.17, 47.02], [1.28, 3.69, 46.39], [3.83, 1.17, 43.48], [1.28, 8.73, 42.85], [1.28, 1.17, 40.27], [3.83, 3.69, 40.27], [3.83, 1.17, 40.27], [1.28, 3.69, 37.69], [3.83, 1.17, 37.06], [1.28, 8.73, 34.15], [3.83, 1.17, 33.52], [3.83, 3.69, 31.03], [1.28, 1.12, 30.95], [1.28, 3.72, 30.75], [3.83, 1.07, 28.46], [1.28, 3.78, 27.98], [1.28, 3.69, 52.82], [3.83, 6.21, 52.21], [3.83, 8.73, 49.74], [1.28, 6.21, 49.71], [1.28, 8.73, 50.17], [3.83, 6.21, 47.02], [1.28, 8.73, 46.39], [3.83, 6.21, 43.48], [1.28, 3.69, 42.85], [1.28, 6.21, 40.27], [3.83, 8.73, 40.27], [3.83, 6.21, 40.27], [1.28, 8.73, 37.69], [3.83, 6.21, 37.06], [1.28, 3.69, 34.15], [3.83, 6.21, 33.52], [3.83, 8.7, 30.99], [1.28, 6.28, 30.87], [1.28, 8.73, 31.47], [3.83, 6.29, 28.17], [1.28, 8.71, 27.17]], "largest_force_eV_per_A": 0.054}, "run_times": ["structure search with the learned potential PET-MAD and D3 (122 atoms): 256 s on 16 vCPUs (AMD EPYC).", "r²SCAN+rVV10 potentials and edges of a bulk crystal in our DFT code, 2 runs (7 to 20 atoms): 7 to 9 s each on 16 vCPUs (AMD EPYC).", "HSE06 band edges of a bulk crystal in our DFT code, 2 runs (7 to 20 atoms): 7 to 14 s each on 16 vCPUs (AMD EPYC).", "r²SCAN+rVV10 relaxation of a slab in our DFT code, 3 runs (42 to 122 atoms): 59 to 280 s each on 16 vCPUs (Intel Xeon).", "r²SCAN+rVV10 single point of a slab in our DFT code, 3 runs (42 to 122 atoms): 26 to 162 s each on 16 vCPUs (Intel Xeon)."]}